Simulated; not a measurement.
{"property": "local vibrational modes of a defect", "host": "bixbyite Y₂O₃", "formula": "Y2O3", "defect": "Hf on a site of Y paired with an interstitial H", "symbol": "Hf_Y–H_i", "charge": "-1", "space_group_of_the_host": "Ia-3", "series": ["Local modes of an interstitial H paired with another defect, in bixbyite Y₂O₃", "Local modes of Hf_Y–H_i in bixbyite Y₂O₃, by charge", "Local modes of Hf_Y–H_i(-1) across hosts"], "method": "Every value is calculated by DFT, and not measured, in the plane-wave PAW program VASP 6.6.1, and is in the meta-GGA r²SCAN unless it's under another method's name. The cell has 80 sites, on the lattice of r²SCAN in our DFT code, with one mean-value k-point, a cutoff of 500 eV and the PAW files H_GW, Hf_sv_GW, O_GW_new and Y_sv. Its charge has a uniform background, and its forces no correction for that. Each run began with a rough one in PBEsol, from neutral atoms, whose mismatch in charge can set off a BRMIX warning there. The form and spin that it starts from were the lowest at this charge in HSE06, in a search of many sites, shapes and spins in our DFT code, on an earlier build, in which this charge is stable for some Fermi levels. That leaves out states whose carrier spreads into the host's bands. Such a search misses a lower form in about 4% of cases. r²SCAN relaxed that start, and moved the light atom (H#1) by ±0.02 Å along three axes. The other force constants began as the perfect supercell's in r²SCAN, with guessed springs for new bonds. Those that a local mode needs were then calculated, by further moves along it, until at least 95% of it lay along calculated moves. That analysis is by our own code. To compare methods, the screened hybrid HSE06 and the GGAs PBEsol and RPBE were each set to relax the defect in that cell, and to move it there along the highest of those modes, up to three (only the highest of a degenerate set), allowing for a small change in their shape. All keep that one lattice. Each method's own would change its values. There is no dispersion term, spin–orbit coupling, temperature or zero-point expansion of the lattice.", "lab_check": "For modes of H, r²SCAN passed a check against 43 measured lines, mostly stretches, in Si, Ge, III–V and II–VI compounds and oxides. Taking the anharmonic fundamental where one is given, it was 3.3% off on average and 12% at worst, and its changes between defects in one host were 15% off, with the right sign in all 61 that were over 3%. Ten of those stretches have only a harmonic value, which was 5% too high on average. With the same anharmonic shifts, HSE06 was about 4% off (mostly too high), PBEsol 6% (mostly too low) and RPBE 3%. Over both H and heavier atoms, 45 isotope shifts were 4.6% off. Most of the measured lines were read in abstracts, reviews and tables, and no mode in a gap of the host's bands was among them.", "known_error": "In 95 defects in oxides, nitrides and other crystals with wide gaps, a cell of about twice this size changed local modes by 0.5% on average and 2.6% at most, but for one that relaxed otherwise. A 2×2×2 k-mesh changed those of about 120 defects by 0.2% on average and 3% at most. Harder PAW files at 950 eV changed 115 defects' modes by 0.5% on average and 7% at most. Moving every atom changed three defects' by at most 0.2%. A mode near a band's edge can count as local in one cell and not in another, and one can be missed if it's weakly localised, above all in a gap, or if it lies mostly on a displaced neighbour. Under 1,000 cm⁻¹ HSE06's values, which come from its forces, are now and then rough. ", "definitions": "A local mode here lies outside the perfect crystal's phonon bands (over 1% above their top, or in a gap and 2.5% clear of them), and has at least 30% of its kinetic energy on the light atoms and their neighbours. The defect's other atoms may have modes of their own, which are given apart, and only where they were calculated and lie over 2% above the bands. The point group is that of the atoms within about 3 Å of the defect, to 0.05 Å. Modes that it makes degenerate are given as one, at their mean, since the cell's shape and its k-points can split them, and can lower the point group too. Wavenumbers are harmonic unless they're called anharmonic, and are for each element's commonest isotope. Whether a mode shows in infrared absorption or Raman scattering isn't calculated. A light atom's force constants and own wavenumbers are with every other atom held, along its three principal axes, and aren't lines of a spectrum. Its quartiles are those of the wavenumbers among which its kinetic energy along that axis is shared once all atoms move. Inside the host's bands these are rough, since they rest mostly on the perfect crystal's force constants, and are no sharp lines. A small v is a vacancy.", "structure_in_r²SCAN": {"shape": "One Hf lies on a 6-fold site of Y, with 6 O at 2.06 to 2.14 Å. One H lies between the sites, with 4 Y at 2.28 to 2.35 Å and 6 O at 2.53 to 2.65 Å. Those two atoms are 4.34 Å apart.", "point_group": "C1", "atoms_Å": {"H#1": "0.000 0.000 0.000", "Y#2": "1.122 -1.459 1.351", "Y#3": "-1.384 -1.070 -1.480", "Y#4": "1.477 1.392 -1.136", "Y#5": "-1.339 1.371 1.368", "O#6": "2.482 0.097 0.474", "O#7": "-0.071 0.502 -2.489", "O#8": "-0.610 -2.510 0.108", "O#9": "-2.588 0.007 0.064", "O#10": "0.094 0.057 2.596", "O#11": "-0.061 2.652 -0.066", "Hf#12": "-1.456 -3.826 1.449"}, "largest_force_left_eV/Å": 0.005}, "electrons_in_r²SCAN": {"net_spin_μB": 1, "least_gap_within_one_spin_at_the_k_point_eV": 1.25, "energies_of_other_net_spins_above_it_unrelaxed_eV": {"3 μB": 4.71}}, "top_of_the_host's_phonon_bands_in_r²SCAN": "619 cm⁻¹, from the force constants of a perfect cell of 160 sites. Those lack the long-range field of the longest longitudinal optical waves, which may lie higher, or in a gap. Without that field a gap among the optical bands can also close, and a mode in it then isn't listed.", "local_modes": [{"r²SCAN_wavenumber_cm⁻¹": 1174, "degeneracy": 1, "lies": "90% above the host's phonon bands", "shares_of_its_kinetic_energy": {"H#1": 0.98}, "moves_for_a_longest_of_1": {"H#1": "-0.66 0.12 -0.74"}, "changes_of_bonds_with_those_moves": {"H#1–Y#2": 0.84, "H#1–Y#3": -0.82, "H#1–O#6": 0.8, "H#1–O#7": -0.79, "H#1–O#9": -0.65, "H#1–O#10": 0.78, "H#1–O#11": -0.15}, "direction_of_H#1's_move": "8° from a ⟨110⟩ direction", "isotopes_in_r²SCAN": [{"change": "D in place of H at H#1", "wavenumber_cm⁻¹": 841, "shift_cm⁻¹": -333.3, "ratio_of_H's_to_D's": 1.397}], "by_method_cm⁻¹": {"r²SCAN": 1174, "HSE06": 1169, "PBEsol": 1116, "RPBE": 1145}, "methods'_range_as_%_of_their_mean": 5.0}, {"r²SCAN_wavenumber_cm⁻¹": 1111, "degeneracy": 1, "lies": "80% above the host's phonon bands", "shares_of_its_kinetic_energy": {"H#1": 0.97}, "moves_for_a_longest_of_1": {"H#1": "-0.54 -0.76 0.36"}, "changes_of_bonds_with_those_moves": {"H#1–Y#2": -0.44, "H#1–Y#3": -0.45, "H#1–Y#4": 0.97, "H#1–O#6": 0.5, "H#1–O#7": 0.5, "H#1–O#8": -0.91, "H#1–O#9": -0.56, "H#1–O#10": -0.33, "H#1–O#11": 0.78}, "direction_of_H#1's_move": "17° from a ⟨111⟩ direction", "isotopes_in_r²SCAN": [{"change": "D in place of H at H#1", "wavenumber_cm⁻¹": 799, "shift_cm⁻¹": -312.0, "ratio_of_H's_to_D's": 1.39}], "by_method_cm⁻¹": {"r²SCAN": 1111, "HSE06": 1111, "PBEsol": 1063, "RPBE": 1090}, "methods'_range_as_%_of_their_mean": 4.4}, {"r²SCAN_wavenumber_cm⁻¹": 939, "degeneracy": 1, "lies": "52% above the host's phonon bands", "shares_of_its_kinetic_energy": {"H#1": 0.94}, "moves_for_a_longest_of_1": {"H#1": "0.53 -0.63 -0.57"}, "changes_of_bonds_with_those_moves": {"H#1–Y#2": -0.33, "H#1–Y#3": -0.35, "H#1–Y#4": -0.23, "H#1–Y#5": 1.0, "H#1–O#6": -0.4, "H#1–O#7": -0.44, "H#1–O#8": -0.49, "H#1–O#9": 0.56, "H#1–O#10": 0.58, "H#1–O#11": 0.65}, "direction_of_H#1's_move": "4° from a ⟨111⟩ direction", "isotopes_in_r²SCAN": [{"change": "D in place of H at H#1", "wavenumber_cm⁻¹": 694, "shift_cm⁻¹": -245.5, "ratio_of_H's_to_D's": 1.354}], "by_method_cm⁻¹": {"r²SCAN": 939, "HSE06": 941, "PBEsol": 920, "RPBE": 932}, "methods'_range_as_%_of_their_mean": 2.3}], "light_atoms_in_r²SCAN": [{"atom": "H#1", "neighbours_Å": {"Y#2": 2.283, "Y#3": 2.292, "Y#4": 2.326, "Y#5": 2.355, "O#6": 2.528, "O#7": 2.54, "O#8": 2.585, "O#9": 2.589, "O#10": 2.598, "O#11": 2.654}, "principal_axes": [{"axis": "0.66 -0.12 0.74", "force_constant_eV/Å²": 5.02, "own_wavenumber_cm⁻¹": 1164, "quartiles_cm⁻¹": [1170, 1170, 1170]}, {"axis": "-0.54 -0.77 0.35", "force_constant_eV/Å²": 4.47, "own_wavenumber_cm⁻¹": 1099, "quartiles_cm⁻¹": [1110, 1110, 1110]}, {"axis": "-0.53 0.63 0.57", "force_constant_eV/Å²": 3.1, "own_wavenumber_cm⁻¹": 915, "quartiles_cm⁻¹": [940, 940, 940]}], "harmonic_zero_point_energy_saved_by_D_meV": 57}], "bonds_by_method_Å": {"mean from H#1 to Y#2, Y#3, Y#4 and Y#5": {"r²SCAN": 2.314, "HSE06": 2.315, "PBEsol": 2.315, "RPBE": 2.31}}, "host_crystal": {"primitive_cell_Å": ["5.3045 5.3045 5.3045", "5.3045 -5.3045 -5.3045", "-5.3045 5.3045 -5.3045"], "supercell_matrices": {"80 sites": [[1, 0, 1], [0, 1, 1], [-1, -1, 0]]}}, "run_times": ["r²SCAN relaxation, force constants and local modes, in VASP, in the small cell (81 atoms): 3,240 s on 16 vCPUs (AMD EPYC).", "HSE06 relaxation and displacements, in VASP, in the small cell (81 atoms): 5,355 s on 32 vCPUs (Intel Xeon).", "PBEsol relaxation and displacements, in VASP, in the small cell (81 atoms): 1,086 s on 16 vCPUs (AMD EPYC).", "RPBE relaxation and displacements, in VASP, in the small cell (81 atoms): 1,474 s on 16 vCPUs (AMD EPYC).", "r²SCAN single point at another spin, in VASP, in the small cell (81 atoms): 214 s on 16 vCPUs (AMD EPYC)."]}